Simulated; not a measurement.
{"formula": "Cu5GaSe6", "space_group": "Fmm2", "property": "plasma frequency and Fermi velocity", "method": {"name": "r²SCAN", "program": "The DFT code and BoltzTraP2 26.3.1", "known_error": "In our tests on 28 metals, its plasma frequencies missed the measured ones by 13% in the median and were mostly too high, most of all in the magnets Fe and FeSn, at 1.7 and 2.6 times the measured."}, "notes": ["BoltzTraP2 interpolated the bands from 3982 irreducible k-points. The sums over the Fermi surface are at 300 K, without spin–orbit coupling. The plasma frequency is Drude's, unscreened. All electrons are taken to have one mean free path λ, which isn't calculated. Correlations that make electrons heavier are left out."], "values": {"plasma_frequency_eV": 2.75, "rms_fermi_velocity_1e5_m_per_s": 2.92, "resistivity_times_mean_free_path_1e-16_ohm_m2": 21.2, "lowest_plasma_frequency_eV": 2.42, "highest_plasma_frequency_eV": 3.06, "resistivity_times_mean_free_path_along_best_axis_1e-16_ohm_m2": 18.3, "resistivity_times_mean_free_path_along_worst_axis_1e-16_ohm_m2": 25.9}, "structure": {"cell": {"a": 7.746, "b": 23.212, "c": 11.042}, "sites": [["Cu", "4a", 0, 0, 0], ["Cu", "4a", 0, 0, 0.4997], ["Cu", "8b", 0.25, 0.25, 0.2416], ["Cu", "8c", 0, 0.1652, 0.4907], ["Cu", "16e", 0.2442, 0.0826, 0.2454], ["Ga", "8c", 0, 0.1663, 0.9924], ["Se", "8c", 0, 0.0811, 0.8667], ["Se", "8c", 0, 0.0812, 0.371], ["Se", "8c", 0, 0.2482, 0.3661], ["Se", "8d", 0.2509, 0, 0.6205], ["Se", "16e", 0.2459, 0.1657, 0.6201]], "relaxed_in": "r²SCAN", "starting_structure": "a guess, made by putting other elements into another crystal's structure, and relaxing or resizing it with learned potentials"}, "ground_state": {"method": "r²SCAN", "program": "dft", "energy_above_hull_meV_per_atom": 3, "magnetic_order": "none"}, "notes_on_the_results": {"notes": ["The plasma frequency is 3.06 eV along a, 2.74 along c and 2.42 along b, with a root mean square of 2.75. On their own k-mesh, these sums have 0.70 states per eV and atom at the Fermi level.", "The resistivity times λ is 18.3 × 10⁻¹⁶ Ω m² along a, 20.8 along c and 25.9 along b, with a harmonic mean of 21.2."]}, "run_times": {"this_property": ["r²SCAN single point with band energies, 20 runs (24 atoms, 96 k-points): from 51 s (bands at 37 k-points) to 9.2 min (bands at 469 k-points) on 16 vCPUs, summing to 1.9 h.", "BoltzTraP2, band interpolation and Boltzmann transport, 5 runs (24 atoms, 12 bands): from 3 s (37 irreducible k-points) to 13 s (1,407 irreducible k-points) on 4 vCPUs (AMD EPYC), summing to 27 s.", "BoltzTraP2, band interpolation and Boltzmann transport (24 atoms, 12 bands, 3,982 irreducible k-points): 59 s on 32 vCPUs (AMD EPYC).", "Together these used 30 vCPU-hours."]}}